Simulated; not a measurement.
{"formula": "Mg3Ag2Zn2P4", "space_group": "P-3m1", "property": "plasma frequency and Fermi velocity", "method": {"name": "r²SCAN", "program": "The DFT code and BoltzTraP2 26.3.1", "known_error": "In our tests on 28 metals, its plasma frequencies missed the measured ones by 13% in the median and were mostly too high, most of all in the magnets Fe and FeSn, at 1.7 and 2.6 times the measured."}, "notes": ["BoltzTraP2 interpolated the bands from 2189 irreducible k-points. The sums over the Fermi surface are at 300 K, without spin–orbit coupling. The plasma frequency is Drude's, unscreened. All electrons are taken to have one mean free path λ, which isn't calculated. Correlations that make electrons heavier are left out."], "caution": "Some of these results are doubtful; see the notes after them.", "structure": {"cell": {"a": 4.122, "c": 13.463}, "sites": [["Mg", "1a", 0, 0, 0], ["Mg", "2c", 0, 0, 0.2637], ["Ag", "2d", "1/3", "2/3", 0.1483], ["Zn", "2d", "1/3", "2/3", 0.5661], ["P", "2d", "1/3", "2/3", 0.381], ["P", "2d", "1/3", "2/3", 0.8767]], "relaxed_in": "r²SCAN", "starting_structure": "a guess, made by putting other elements into a structure that a learned potential had relaxed, and scaling its cell"}, "values": {"plasma_frequency_eV": 1.37, "rms_fermi_velocity_1e5_m_per_s": 3.85, "resistivity_times_mean_free_path_1e-16_ohm_m2": 109, "lowest_plasma_frequency_eV": 0.73, "highest_plasma_frequency_eV": 1.6, "resistivity_times_mean_free_path_along_best_axis_1e-16_ohm_m2": 82.6, "resistivity_times_mean_free_path_along_worst_axis_1e-16_ohm_m2": 302}, "ground_state": {"method": "r²SCAN", "program": "dft", "energy_above_hull_meV_per_atom": 200, "magnetic_order": "none"}, "notes_on_the_results": {"notes": ["The plasma frequency is 1.60 eV in the ab plane and 0.73 along c, with a root mean square of 1.37. On their own k-mesh, these sums have 0.087 states per eV and atom at the Fermi level.", "The resistivity times λ is 82.6 × 10⁻¹⁶ Ω m² in the ab plane and 302 along c, with a harmonic mean of 109.", "In this method it has few carriers, whose number rests on a slight overlap of the bands, so these figures are only rough."]}, "run_times": {"this_property": ["r²SCAN single point with band energies (11 atoms, 225 k-points, bands at 58 k-points): 13 s on 4 vCPUs (AMD EPYC).", "r²SCAN single point with band energies, 9 runs (11 atoms, 225 k-points): from 11 s (bands at 122 k-points) to 32 s (bands at 1,095 k-points) on 16 vCPUs (AMD EPYC), summing to 3.1 min.", "BoltzTraP2, band interpolation and Boltzmann transport, 5 runs (11 atoms, 6 bands): from 3 s (58 irreducible k-points) to 25 s (2,189 irreducible k-points) on 4 vCPUs (Intel Xeon), summing to 41 s.", "Together these used 53 vCPU-minutes."]}}